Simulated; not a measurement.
{"property": "ideal tensile strength", "host": "RuSi", "host_structure": "B2", "load": "tension along [1 1 1]", "hydrostatic_pressure_GPa": 4, "series": ["The ideal strength of B2 RuSi in tension along [1 1 1], by pressure"], "definition": "The crystal is stretched along [1 1 1], which is z, with its atoms and the other five stresses relaxed. The x axis is along [1 -1 0]. The pressure, which is negative in tension, is applied first and kept. Strains are from that state, and stresses are beyond it. The ideal strength is the first peak of the true stress against the engineering strain, along a path that keeps the cell's periodicity and the symmetry that the load leaves. It is an upper bound for a crystal with no defects, and real ones usually fail far below it.", "method": "r²SCAN, PBEsol and RPBE each relaxed the crystal and followed its own path, in VASP 6.6.1 (a patched build), in a cell of 2 atoms with 6,750 k-points and Methfessel–Paxton smearing of 0.2 eV. All values are from plane waves to 600 eV and the PAW datasets Ru_sv_GW and Si. Stresses were corrected for the basis's Pulay stress. An optimiser of ours relaxed whatever the load's symmetry leaves free, until what was left should change the stress by about 1% or 0.02 GPa, though a point, even the peak, can be some 6% high where the crystal is about to give way. The highest point was then nudged, within that symmetry, and relaxed again more tightly. A fall of under 2% or 0.12 GPa isn't counted as a peak. The peak is the highest calculated point, so its strain can be off by half a step, and its stress can be about 2% low. The runs had no spin, and at the highest stress a start from parallel moments found no lower state. r²SCAN's path was tested near its highest stress, and further back if it was unstable there. The test took the phonons by finite displacements (Phonopy), at the 16 wavevectors of a supercell of 32 atoms with 200 k-points, and long waves in every direction from the elastic constants under that stress. It misses instabilities at other wavevectors, and any that has healed by that strain. Wavevectors are in the conventional cell's reciprocal vectors. A long wave's stiffness isn't given where a phonon at Γ is imaginary. There is no spin–orbit coupling, zero-point motion or temperature.", "known_errors": "Values of this sort haven't been checked against measurements. In a sample of cases, a finer k-mesh with less smearing moved most peaks by under 1%, but several metals' by up to 7%. Where a curve pauses, the mesh can also decide whether that pause counts as the first peak, and so change the value severalfold. Single points in a second code, our DFT code, on the same structures gave most peak stresses within 2%, and all over 1 GPa within 6%. A metal's first slope is less certain than its peak. ", "peak_stress_GPa": {"r2SCAN": 23.5, "PBEsol": 23.9, "RPBE": 20.5}, "agreement": "The methods span 3.4 GPa, or 15% of their mean size.", "strain_at_the_peak_percent": {"r2SCAN": 22.5, "PBEsol": 27.5, "RPBE": 27.5}, "how_the_path_ends": {"r2SCAN, PBEsol and RPBE": "The stress passes through a smooth peak."}, "earlier_instability": "In r²SCAN the path becomes unstable at about 8.4% strain and 16.3 GPa, which is 69% of its highest stress, by a soft phonon at q = (0, 0.5, 0.5). Beyond that the crystal would leave this path. It may fail there, or turn into a less symmetric form that carries more, which wasn't followed.", "unstrained_crystal": {"space_group": "Pm-3m (221)", "conventional_cell_to_which_the_indices_refer": {"r2SCAN": {"a_ang": 2.9}, "PBEsol": {"a_ang": 2.897}, "RPBE": {"a_ang": 2.933}}, "structure_r2SCAN": {"cell_ang": [[2.05, 1.184, 1.674], [-2.05, 1.184, 1.674], [0.0, -2.368, 1.674]], "atoms_ang": ["Ru 0.000 0.000 0.000", "Si 0.000 0.000 2.511"]}}, "path_r2SCAN": {"columns": ["strain_percent", "stress_GPa", "enthalpy_meV_per_atom", "volume_change_percent", "strain_along_x_percent", "strain_along_y_percent", "the_Ru–Si_bond_that_stretches_most_ang"], "rows": ["0.0 | 0.01 | 0.0 | 0.0 | 0.0 | 0.0 | 2.511", "1.0 | 2.26 | 0.8 | 0.3 | -0.4 | -0.4 | 2.536", "2.5 | 5.72 | 5.3 | 0.8 | -0.8 | -0.8 | 2.574", "5.0 | 10.9 | 20.8 | 1.7 | -1.6 | -1.6 | 2.637", "7.5 | 15.1 | 44.7 | 2.7 | -2.2 | -2.2 | 2.7", "10.0 | 18.4 | 75.1 | 3.8 | -2.9 | -2.9 | 2.762", "12.5 | 20.7 | 110.1 | 4.9 | -3.5 | -3.5 | 2.825", "15.0 | 22.1 | 147.9 | 5.9 | -4.0 | -4.0 | 2.888", "17.5 | 22.9 | 187.1 | 6.9 | -4.6 | -4.6 | 2.951", "20.0 | 23.3 | 226.8 | 7.9 | -5.2 | -5.2 | 3.013", "22.5 | 23.5 | 266.6 | 8.9 | -5.7 | -5.7 | 3.076", "25.0 | 23.4 | 305.9 | 9.8 | -6.3 | -6.3 | 3.139", "27.5 | 23.2 | 344.7 | 10.8 | -6.8 | -6.8 | 3.202", "30.0 | 23.0 | 382.6 | 11.7 | -7.3 | -7.3 | 3.265", "32.5 | 22.7 | 419.7 | 12.5 | -7.8 | -7.8 | 3.327"]}, "tests_of_stability_r2SCAN": {"columns": ["strain_percent", "lowest_phonon", "stiffness_of_the_softest_long_wave_GPa"], "rows": ["5.0 | 3.15 THz at q = (0, 0.5, 0.5) | 85.8", "7.5 | 1.53 THz at q = (0, 0.5, 0.5) | 77.7", "10.0 | 2.15i THz at Γ | –", "17.5 | 4.03i THz at Γ | –"]}, "path_PBEsol_strain_percent_and_stress_GPa": "0.0 0.01; 1.0 2.28; 2.5 5.78; 5.0 10.9; 7.5 15.0; 10.0 18.3; 12.5 20.6; 15.0 22.1; 17.5 23.0; 20.0 23.5; 22.5 23.7; 25.0 23.9; 27.5 23.9; 30.0 23.9; 32.5 23.7; 35.0 23.6; 37.5 23.4", "path_RPBE_strain_percent_and_stress_GPa": "0.0 0.01; 1.0 1.95; 2.5 4.88; 5.0 9.19; 7.5 12.7; 10.0 15.5; 12.5 17.4; 15.0 18.7; 17.5 19.5; 20.0 19.9; 22.5 20.2; 25.0 20.4; 27.5 20.5; 30.0 20.5; 32.5 20.4; 35.0 20.3; 37.5 20.3; 40.0 20.1; 42.5 19.9", "at_the_highest_stress_r2SCAN": {"space_group": "R-3m (166)", "stresses_xx_yy_zz_yz_xz_xy_GPa_tension_positive": [0.03, 0.03, 23.5, 0.0, 0.0, 0.0], "bonds_in_the_cell_with_their_lengths_unstrained_and_here_ang": ["2 Ru–Si: 2.51 to 3.08", "3 Ru–Ru: 2.90 to 3.03", "3 Si–Si: 2.90 to 3.03", "6 Ru–Si: 2.51 to 2.46"], "structure": {"cell_ang": [[1.933, 1.116, 2.051], [-1.933, 1.116, 2.051], [0.0, -2.232, 2.051]], "atoms_ang": ["Ru 0.000 0.000 0.000", "Si 0.000 0.000 3.076"]}}, "run_times": ["r²SCAN relaxation of the crystal, in VASP, 2 runs (2 atoms): 52 to 210 s each on 16 vCPUs (AMD EPYC, Intel Xeon).", "r²SCAN relaxations along the path, in VASP (2 atoms): 571 s on 16 vCPUs (AMD EPYC).", "r²SCAN single point at the peak, and a trial of moments, in VASP (2 atoms): 81 s on 16 vCPUs (AMD EPYC).", "r²SCAN phonons and stiffness of the unstrained crystal, in VASP (32 atoms): 1,200 s on 32 vCPUs (AMD EPYC).", "r²SCAN phonons and stiffness of the strained crystal, in VASP, 4 runs (32 atoms): 2,324 to 3,435 s each on 32 vCPUs (AMD EPYC, Intel Xeon).", "PBEsol relaxation of the crystal, in VASP (2 atoms): 31 s on 16 vCPUs (AMD EPYC).", "PBEsol relaxations along the path, in VASP (2 atoms): 340 s on 16 vCPUs (Intel Xeon).", "RPBE relaxation of the crystal, in VASP (2 atoms): 28 s on 16 vCPUs (AMD EPYC).", "RPBE relaxations along the path, in VASP (2 atoms): 392 s on 16 vCPUs (AMD EPYC)."]}